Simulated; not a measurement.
{"property": "cleavage with guests", "host": "RuAl", "host_structure": "B2", "plane": "(1 1 0)", "guest": "Zn on Al sites", "coverage": "1.99 per nm², which is 1 in 4 of the plane's own cells", "series": ["The cleavage of B2 RuAl on (1 1 0), with guests on Al sites, 1 in 4 cells", "The cleavage of B2 RuAl on (1 1 0), with Zn on Al sites"], "definition": "The guests lie in an ordered sheet at the cut. The work of separation is the energy to part the crystal at a cut, per unit area, and so is the sum of the two new faces' energies. The rigid one moves the two sides apart with no atom relaxed, and the traction is its slope with the opening. The relaxed work's change for each guest is the guest's energy on the new face less that in the crystal, which is the segregation energy in Rice and Wang's theory of embrittlement. A negative one weakens the crystal. The number of guests is fixed, as in a fast fracture, and every cell is neutral. The relaxed work takes them from their lowest form in the crystal to their lowest on a face, and the rigid one parts the crystal as it has relaxed around them. The rigid values are those of one cut. The cut one layer further along, or one that leaves the guests on the other half, can be weaker. Other defects of the same atoms in the crystal, such as an interstitial guest beside a vacancy, weren't searched, and may be lower. The z axis is the plane's normal, so a slab's upper face is (1 1 0).", "method": "r²SCAN in VASP 6.6.1 (a patched build), on 56 sites that are 14.8 Å thick, in a cell of 7.30 × 7.30 Å at 71°, with about 12.5 Å of vacuum once they're apart. The learned potential PET-MAD ranked the plane's cuts, of which r²SCAN's lowest was taken, and searched the clean faces for a reconstruction in this cell. It then relaxed the guest from the faces' outermost Al sites, and from each sort of Al site in the crystal, in 22 relaxations. r²SCAN relaxed the lowest forms, and every value and structure here is DFT's. In the crystal the plane's lattice and the cell's lean were held, and its height relaxed on the coarser mesh, so the traction at no opening isn't quite zero. The guest was given no moment of its own in its relaxations. In the guest's relaxations, the host's own atoms were given moments only on a face whose clean form has some. Proposed forms in which a layer peels off were left out, since in a metastable crystal they begin another phase. So were clean faces on which the search's heat or hard shakes had put an atom on another element's site, or sunk one metal below another, which takes diffusion. The slab's middle, with 8 of its atoms, was held as in the crystal. The rest was relaxed on 12 k-points, and the energy is on 32 k-points, with Methfessel–Paxton smearing of 0.2 eV and, where its faces differ, a dipole correction. A relaxation had that only if the slab has a gap and its two vacuum levels differ by over 1 eV. The closed cell has the same points in the plane, and its cut was opened by lengthening its third vector, with fewer points along that as it opens, which can move the curve's tail by up to 3% of the work. All values are from plane waves to 600 eV and the PAW datasets Ru_sv_GW, Al and Zn_GW. Stresses were corrected for the basis's Pulay stress. Moments, parallel on each face, were tried on any d elements among the atoms that lose bonds. A magnetic state is given if it's over 4 meV lower, so where moments are just setting in, a traction can be too high by a few per cent of the peak. PBEsol, RPBE and r²SCAN+rVV10 repeated the key energies, and the traction at r²SCAN's peak, as single points on its structures, strained to their own lattices, but for r²SCAN+rVV10, which is on r²SCAN's. The other functionals had the starting moments of r²SCAN's magnetic states, and tried no others. Bader's charges are from critic2. Neighbours are listed out to 3.15 Å, or to 1.22 times the nearest one's distance if that is more, and gaps are those on the k-mesh. There is no spin–orbit coupling, zero-point motion or temperature.", "known_errors": "Values of this sort haven't been checked against measurements. In a few tests, a finer k-mesh, a thicker slab or single points in a second code, our DFT code, moved a guest's change in the relaxed work by about 0.01 eV, or under 1% of its cell's work. A harder search of 9 random cases moved none by over 0.01 eV. Those forms are included, but a face, or a guest on a site, may have a lower one too. The changes in the rigid work and the traction depend far more on the guest's form, and on how it lies to the cut: with N in AlN, two equally low forms give the first as 0.0 and −1.0 eV. ", "doubts": ["Some of these results are doubtful; see the notes after them."], "change_in_the_relaxed_work_eV_per_guest": {"r2SCAN": -0.47, "PBEsol": -0.41, "RPBE": -0.5, "r2SCAN+rVV10": -0.44}, "agreement_on_that_change": "The methods agree on the sign. They span 0.09 eV, or 20% of their mean size.", "change_in_the_relaxed_work_percent": {"r2SCAN": -3.1, "PBEsol": -2.6, "RPBE": -3.8, "r2SCAN+rVV10": -2.6}, "change_in_the_rigid_work_eV_per_guest": {"r2SCAN": -0.43, "PBEsol": -0.35, "RPBE": -0.44, "r2SCAN+rVV10": -0.39}, "change_in_the_peak_traction_percent": {"r2SCAN": -4.6, "PBEsol": -2.0, "RPBE": -3.2, "r2SCAN+rVV10": -4.2}, "agreement_on_the_traction's_change": "The methods agree on the sign. They span 2.6 percentage points, or 74% of their mean size.", "relaxed_work_of_separation_J_per_m2": {"with_guests": {"r2SCAN": 4.72, "PBEsol": 4.93, "RPBE": 3.97, "r2SCAN+rVV10": 5.29}, "clean": {"r2SCAN": 4.87, "PBEsol": 5.06, "RPBE": 4.12, "r2SCAN+rVV10": 5.44}}, "peak_traction_GPa": {"with_guests": {"r2SCAN": 33.7, "PBEsol": 34.2, "RPBE": 29.1, "r2SCAN+rVV10": 35.1}, "clean": {"r2SCAN": 35.3, "PBEsol": 34.9, "RPBE": 30.1, "r2SCAN+rVV10": 36.6}}, "cut": {"bonds_broken_in_the_cell": "16 Ru–Al of 2.58 Å, 8 Ru–Ru of 2.98 Å, 8 Al–Al of 2.98 Å", "outermost_atoms": "4 Ru + 4 Al on both faces", "gap_between_its_atomic_planes_ang": 2.11}, "perfect_crystal_r2SCAN": {"space_group": "Pm-3m (221)", "conventional_cell_to_which_the_indices_refer": {"a_ang": 2.981}, "atoms": [{"element": "Ru", "neighbours_ang": "8 Al at 2.582, 6 Ru at 2.981", "bader_charge_e": -2.05}, {"element": "Al", "neighbours_ang": "8 Ru at 2.582, 6 Al at 2.981", "bader_charge_e": 2.05}]}, "guest_in_the_crystal_r2SCAN": {"distance_from_the_cut's_middle_ang": 1.05, "neighbours_ang": "8 Ru at 2.578, 6 Al at 2.991", "bader_charge_e": 0.31, "expansion_along_the_normal_ang": 0.0, "starts_on_the_coarser_mesh": [{"start": "one of the search's", "ended": "as the one given"}], "structure": {"cell_ang": [[5.962, -4.216, 0.0], [5.962, 4.216, 0.0], [0.0, -2.108, 14.757]], "atoms_ang": ["Ru 0.003 2.108 1.056", "Al -1.490 0.007 1.060", "Ru 0.002 4.215 3.163", "Al -1.490 2.108 3.162", "Ru -0.002 6.324 5.271", "Al -1.490 4.215 5.269", "Ru 0.000 8.431 7.381", "Al -1.490 6.325 7.380", "Ru 0.002 10.540 9.485", "Al -1.490 8.432 9.487", "Ru 0.000 12.647 11.597", "Al -1.490 10.533 11.589", "Ru -0.001 14.749 13.704", "Ru 2.981 2.108 1.052", "Al 1.491 0.000 1.055", "Ru 2.979 4.215 3.164", "Al 1.491 2.108 3.163", "Ru 2.981 6.324 5.268", "Al 1.491 4.216 5.273", "Ru 2.983 8.431 7.378", "Al 1.491 6.323 7.376", "Ru 2.979 10.540 9.486", "Al 1.491 8.432 9.486", "Ru 2.978 12.647 11.593", "Al 1.491 10.539 11.594", "Ru 2.982 14.761 13.702", "Al 1.502 12.647 13.703", "Ru 5.962 2.108 1.052", "Al 4.471 -0.007 1.059", "Ru 5.964 4.215 3.164", "Al 4.471 2.108 3.163", "Ru 5.962 6.324 5.268", "Al 4.471 4.217 5.271", "Ru 5.960 8.431 7.378", "Al 4.471 6.322 7.378", "Ru 5.964 10.540 9.486", "Al 4.471 8.431 9.486", "Ru 5.964 12.647 11.593", "Al 4.471 10.546 11.590", "Ru 5.961 14.761 13.702", "Al 4.471 12.647 13.703", "Ru 8.940 2.108 1.056", "Al 7.452 0.000 1.055", "Ru 8.941 4.215 3.163", "Al 7.452 2.108 3.163", "Ru 8.945 6.324 5.271", "Al 7.452 4.216 5.273", "Ru 8.943 8.431 7.381", "Al 7.452 6.323 7.376", "Ru 8.941 10.540 9.485", "Al 7.452 8.432 9.486", "Ru 8.943 12.647 11.597", "Al 7.452 10.539 11.594", "Ru 8.943 14.749 13.704", "Al 7.441 12.647 13.703", "Zn -1.490 12.647 13.703"]}}, "guest_on_a_face_r2SCAN": {"face": "upper", "height_over_the_host's_outermost_atom_ang": 0.15, "neighbours_ang": "4 Ru at 2.592, 2 Ru at 2.650, 2 Al at 2.995, 2 Al at 3.090", "bader_charge_e": 0.2, "moment_muB": -0.01, "work_function_eV": {"upper_face": 4.76, "lower_face": 4.8}, "moment_muB_per_cell": 3.79, "starts_on_the_coarser_mesh": [{"start": "one of the search's", "ended": "as the one given"}], "structure": {"cell_ang": [[5.962, -4.216, 0.0], [5.962, 4.216, 0.0], [0.0, 0.0, 25.1]], "atoms_ang": ["Ru 0.000 2.108 6.253", "Al -1.490 0.000 6.293", "Ru 0.001 4.216 8.372", "Al -1.490 2.108 8.352", "Ru 0.000 6.323 10.458", "Al -1.490 4.216 10.465", "Ru 0.000 8.432 12.574", "Al -1.490 6.324 12.574", "Ru 0.001 10.541 14.680", "Al -1.490 8.432 14.681", "Ru -0.011 12.647 16.816", "Al -1.490 10.529 16.766", "Ru 0.002 14.761 18.863", "Ru 2.982 2.108 6.253", "Al 1.490 0.000 6.293", "Ru 2.981 4.216 8.372", "Al 1.491 2.108 8.352", "Ru 2.981 6.325 10.458", "Al 1.492 4.216 10.465", "Ru 2.981 8.432 12.574", "Al 1.491 6.324 12.574", "Ru 2.981 10.538 14.680", "Al 1.500 8.432 14.691", "Ru 2.975 12.647 16.776", "Al 1.491 10.539 16.765", "Ru 2.980 14.749 18.863", "Al 1.502 12.647 18.868", "Ru 5.962 2.108 6.253", "Al 4.472 0.000 6.293", "Ru 5.962 4.216 8.372", "Al 4.472 2.108 8.352", "Ru 5.962 6.325 10.458", "Al 4.472 4.216 10.466", "Ru 5.962 8.432 12.574", "Al 4.472 6.324 12.574", "Ru 5.963 10.538 14.680", "Al 4.472 8.432 14.693", "Ru 5.969 12.647 16.776", "Al 4.472 10.550 16.766", "Ru 5.964 14.749 18.863", "Al 4.472 12.647 18.838", "Ru 8.944 2.108 6.253", "Al 7.453 0.000 6.293", "Ru 8.943 4.216 8.372", "Al 7.453 2.108 8.352", "Ru 8.943 6.323 10.458", "Al 7.451 4.216 10.465", "Ru 8.943 8.432 12.574", "Al 7.453 6.324 12.574", "Ru 8.943 10.541 14.680", "Al 7.444 8.432 14.691", "Ru 8.955 12.647 16.816", "Al 7.453 10.539 16.765", "Ru 8.942 14.761 18.863", "Al 7.442 12.647 18.868", "Zn -1.490 12.647 19.015"]}}, "clean_slab_r2SCAN": {"work_function_eV": 4.8, "moment_muB_per_cell": 2.61, "largest_move_from_the_crystal's_sites_ang": 0.04}, "rigid_opening_with_guests_r2SCAN": {"columns": ["opening_ang", "energy_J_per_m2", "traction_GPa", "largest_moment_muB"], "rows": ["0 | 0.0 | 0.05 | –", "0.25 | 0.38 | 26.5 | –", "0.45 | 0.993 | 33.2 | 0.3", "0.54 | 1.293 | 33.7 | 0.36", "0.65 | 1.66 | 33.1 | 0.41", "0.9 | 2.432 | 28.4 | 0.45", "1.4 | 3.538 | 16.4 | 0.47", "2.2 | 4.359 | 5.8 | 0.47", "apart | 4.74 | – | 0.49"]}, "rigid_opening_clean_r2SCAN": {"columns": ["opening_ang", "energy_J_per_m2", "traction_GPa", "largest_moment_muB"], "rows": ["0 | 0.0 | 0.04 | –", "0.25 | 0.389 | 27.1 | –", "0.45 | 1.019 | 34.6 | –", "0.53 | 1.299 | 35.3 | –", "0.65 | 1.712 | 34.2 | 0.27", "0.9 | 2.511 | 29.4 | 0.34", "1.4 | 3.653 | 16.9 | 0.35", "2.2 | 4.492 | 5.88 | 0.33", "apart | 4.876 | – | 0.32"]}, "notes_on_the_results": {"doubts": ["From either of two starts, a single point for PBEsol's value kept under half the moments of the state that it repeats, so it may be another magnetic state's.", "From either of two starts, a single point for RPBE's value kept under half the moments of the state that it repeats, so it may be another magnetic state's.", "r²SCAN gave the host's atoms at the faces moments of up to 0.52 μB, though the crystal isn't a magnet. It tends to overstate metals' magnetism."]}, "run_times": ["r²SCAN relaxation of the crystal, in VASP (2 atoms): 242 s on 16 vCPUs (AMD EPYC).", "a search of cuts and their faces on the learned potential PET-MAD (14 atoms): 96 s on 16 vCPUs (AMD EPYC).", "r²SCAN relaxation of a slab, in VASP, 2 runs (14 atoms): 678 to 755 s each on 16 vCPUs (AMD EPYC, Intel Xeon).", "r²SCAN relaxation of a slab, from a shake, in VASP (14 atoms): 1,520 s on 16 vCPUs (AMD EPYC).", "a search of faces in a wider cell on the learned potential PET-MAD (56 atoms): 302 s on 16 vCPUs (AMD EPYC).", "r²SCAN relaxation of a slab, in VASP, 3 runs (56 atoms): 4,438 to 7,743 s each on 32 vCPUs (AMD EPYC, Intel Xeon).", "r²SCAN relaxation of a slab, from a shake, in VASP (56 atoms): 13,866 s on 32 vCPUs (AMD EPYC).", "a search of a guest's sites on the learned potential PET-MAD (56 atoms): 64 s on 16 vCPUs (Intel Xeon).", "r²SCAN single point of the closed cell, in VASP, 3 runs (56 atoms): 1,090 to 3,038 s each on 32 vCPUs (AMD EPYC, Intel Xeon).", "r²SCAN single point of a slab, in VASP, 6 runs (56 atoms): 4,129 to 11,036 s each on 32 vCPUs (AMD EPYC, Intel Xeon).", "r²SCAN single point of a partly opened cut, in VASP, 14 runs (56 atoms): 1,517 to 9,504 s each on 32 vCPUs (AMD EPYC, Intel Xeon).", "PBEsol relaxation of the crystal, in VASP (2 atoms): 28 s on 16 vCPUs (AMD EPYC).", "PBEsol single point of the closed cell, in VASP, 2 runs (56 atoms): 920 to 1,522 s each on 32 vCPUs (AMD EPYC).", "PBEsol single point of a slab, in VASP, 8 runs (56 atoms): 2,849 to 6,405 s each on 32 vCPUs (AMD EPYC, Intel Xeon).", "PBEsol single point of a partly opened cut, in VASP, 3 runs (56 atoms): 1,486 to 5,998 s each on 32 vCPUs (AMD EPYC, Intel Xeon).", "RPBE relaxation of the crystal, in VASP (2 atoms): 31 s on 16 vCPUs (AMD EPYC).", "RPBE single point of the closed cell, in VASP, 2 runs (56 atoms): 760 to 1,221 s each on 32 vCPUs (AMD EPYC, Intel Xeon).", "RPBE single point of a slab, in VASP, 8 runs (56 atoms): 4,161 to 8,494 s each on 32 vCPUs (AMD EPYC, Intel Xeon).", "RPBE single point of a partly opened cut, in VASP, 3 runs (56 atoms): 1,496 to 6,306 s each on 32 vCPUs (AMD EPYC, Intel Xeon).", "r²SCAN+rVV10 single point of the closed cell, in VASP, 2 runs (56 atoms): 1,384 to 1,974 s each on 32 vCPUs (AMD EPYC, Intel Xeon).", "r²SCAN+rVV10 single point of a slab, in VASP, 5 runs (56 atoms): 3,779 to 10,305 s each on 32 vCPUs (AMD EPYC, Intel Xeon).", "r²SCAN+rVV10 single point of a partly opened cut, in VASP, 2 runs (56 atoms): 1,692 to 5,159 s each on 32 vCPUs (AMD EPYC, Intel Xeon).", "r²SCAN relaxation of the crystal with its guest, in VASP (56 atoms): 3,072 s on 32 vCPUs (Intel Xeon)."]}